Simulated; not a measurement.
{"property": "binding of a point defect to a dislocation", "host": "Rh", "host_structure": "fcc", "dislocation": "1/2⟨110⟩ 60° dislocation", "burgers_vector": "1/2⟨110⟩, 2.67 Å long", "line": "⟨110⟩", "glide_plane": "{111}", "defect": "In in place of Rh", "series": ["Substitutes for Rh, and its vacancy, at the 1/2⟨110⟩ 60° dislocation in Rh, by defect", "In in place of Rh at the dislocations of Rh, by dislocation", "Substitutional In at the 1/2⟨110⟩ 60° dislocation in fcc elements, by host"], "definition": "The defect's energy in the perfect crystal less that at its best place found at the core, each over the same cell without it, so that a positive value means attraction. The defect is defined by the atoms added and removed, and may take any shape.", "cell": "A periodic cell of 630 atoms, 8.0 Å long along the line, has two straight dislocations of opposite sign. Each lies 24 Å from the nearest other, and the cell was strained to cancel its mean normal stresses across the line, which leaves shear stresses of up to 1.8 GPa. Like dislocations repeat every 41 Å on a glide plane, which makes a split or spread core narrower than a lone one. One dislocation takes the defect.", "method": "Plane-wave PAW DFT in our DFT code, at 0 K, with no vibrations or spin–orbit coupling. Every run has a cutoff of 330 eV (the middle of its fade, and below the program's default for many elements), with our DFT code's larger frozen core for Rh, and Gaussian smearing of 0.25 eV. PBEsol relaxed the structures, at its own lattice. The values in r²SCAN and RPBE are single points on those, scaled to each one's own volume. Each supercell's energy follows our DFT code's search for lower electronic states, magnetic ones included. The reference is a perfect supercell of 243 atoms with the same length along the line. Forces are under 0.02 eV/Å, with the atoms over 11 Å across the line from the defect held, on a 1×1×2 k-mesh that is shifted by a quarter step. Half-shifted meshes of 2×3×8 and 3×3×8 in the two cells, run from the same moments with no new search, change PBEsol's binding by +0.03 eV, which is added to each method's value. They also decide between places within 0.08 eV.", "search": "At the core the learned potential PET-MAD made 42 relaxations, from unlike sites and from random leaps. DFT relaxed 5 structures: the lowest of those and some sites picked for their strain or bonding. The perfect crystal was searched likewise, with 1 in DFT.", "known_errors": "This kind of calculation narrowly missed its check against measurements. r²SCAN gave 9 of 13 bindings within a factor of 1.5 (median error 18%), while H in Al, N in Fe, O in Ta and Ag in Al were 36 to 70% too weak. Differences between like cases had 13 of 16 signs right, but a median error of 53%, where 50% was allowed. That covers only the hosts Al, Fe, Ni, Cu, Ag, Ta and W. In a test with embedded-atom potentials, this cell bound a vacancy 15% more strongly in Al and 26% more strongly in Cu than a cell over twice as wide. In 5 DFT repeats, a line at least half as long again changed the binding by 0.015 eV (3%) on average. In 11 random cases, a search twice as wide and from another seed changed none by over 0.03 eV (3%). On nine bindings in Al, Cu, Mo and W, eight of them in smaller cells, r²SCAN in VASP differed by 0.012 eV (2%) on average, and by at most 0.035 eV (9%). On 27 in Al, Nb and Ta it differed by 0.029 eV (4%) on average, and most for Fe, whose moments differed too: by 0.12 eV (14%) in Ta, and by 0.23 eV in Nb, where our DFT code found no binding. In 58 tests of r²SCAN, PBEsol and RPBE on small cells, these settings gave forces within 0.5% of those at 600 eV with the default cores.", "binding_energy_eV": {"PBEsol": 0.71, "r²SCAN": 0.67, "RPBE": 0.64}, "agreement": "All find attraction. They span 0.07 eV, or 10% of their mean size.", "by_place": {"about": "PBEsol's binding at each unlike place that it relaxed, on the relaxations' mesh, plus the finer meshes' change of the best place's binding. So the other rows can be 0.1 eV off.", "columns": ["x from the core's middle (Å)", "y", "the clean site's volume (% over the crystal's)", "nearest atoms", "binding (eV)"], "rows": [[-2.7, 1.3, 7.3, "13 Rh at 2.65–3.21 Å", 0.71], [-0.2, 1.3, 4.7, "12 Rh at 2.64–2.96 Å", 0.6], [6.0, -0.8, -0.8, "11 Rh at 2.57–2.78 Å", 0.07], [3.1, -11.9, -0.2, "12 Rh at 2.70–2.75 Å", 0.0, "between the dislocations"], [-4.4, -3.1, -3.2, "12 Rh at 2.63–2.79 Å", -0.24]]}, "structures_in_PBEsol": {"about": "Of the main states. Atoms are given in Å from the guest, with z along the line, and at the core y normal to {111}. The crystal's nearest neighbours are 2.67 Å apart. A Löwdin charge depends on its basis, and suits only a comparison of the two places.", "clean_core": {"atoms_unlike_the_crystal's_by_common_neighbour_analysis_in_2.67_ang_of_line": {"hcp": 7, "other": 3}}, "at_the_core": {"ang_from_the_core's_middle": 3.0, "side": "away from the extra half-plane (stretched)", "clean_site's_Voronoi_volume_percent_over_the_crystal's": 7.3, "nearest_atoms": "13 Rh at 2.65–3.21 Å", "ang_off_its_site": 0.05, "host_atoms_that_moved_over_0.3_bonds": 0, "Lowdin_charge_e": -0.62, "moment_added_to_the_cell_muB": 0.0, "atoms": ["In 0.00 0.00 0.00", "Rh -0.16 -2.32 1.27", "Rh -0.88 2.19 -1.25", "Rh 0.04 -0.03 -2.69", "Rh 0.04 -0.01 2.70", "Rh 1.67 2.17 0.15", "Rh -0.17 -2.32 -1.45", "Rh -0.88 2.18 1.47", "Rh 2.59 0.00 -1.33", "Rh 2.60 0.00 1.38", "Rh -2.63 0.05 1.35", "Rh -2.64 0.04 -1.35", "Rh 2.04 -2.23 -0.11", "Rh -2.34 -2.20 -0.07", "Rh 1.59 2.12 -2.52", "Rh 1.60 2.12 2.81", "Rh 2.02 -2.23 2.56", "Rh -3.27 2.25 0.08"]}, "in_the_perfect_crystal": {"nearest_atoms": "12 Rh at 2.70–2.73 Å", "ang_off_its_site": 0.0, "host_atoms_that_moved_over_0.3_bonds": 0, "Lowdin_charge_e": -0.64, "moment_added_to_the_cell_muB": 0.0, "atoms": ["In 0.00 0.00 0.00", "Rh 0.00 0.00 -2.70", "Rh 0.00 0.00 2.70", "Rh -0.79 2.23 -1.36", "Rh 0.79 -2.23 1.36", "Rh 0.79 -2.23 -1.36", "Rh -0.79 2.23 1.36", "Rh -2.37 0.00 1.36", "Rh 2.37 0.00 -1.36", "Rh -2.37 0.00 -1.36", "Rh 2.37 0.00 1.36", "Rh 1.58 2.23 0.00", "Rh -1.58 -2.23 0.00", "Rh 1.54 2.18 2.67", "Rh -1.54 -2.18 -2.67", "Rh -1.54 -2.18 2.67", "Rh 1.54 2.18 -2.67", "Rh -3.09 2.18 0.00", "Rh 3.09 -2.18 0.00"]}}, "run_times": ["PBEsol relaxation of the host alone in the dipole's cell, with a search for lower electronic states, in our DFT code (630 atoms): 153 s on one H200.", "a search of a defect's sites and shapes, with the learned potential PET-MAD, 2 runs (243 to 630 atoms): 136 to 152 s each on 16 vCPUs (AMD EPYC).", "PBEsol relaxation of the defect in the dipole's cell, with a search for lower electronic states, in our DFT code, 5 runs (630 atoms): 133 to 138 s each on one H200.", "PBEsol single point of the host alone in the dipole's cell, on a finer mesh, in our DFT code (630 atoms): 138 s on one H200.", "PBEsol single point of the defect in the dipole's cell, on a finer mesh, in our DFT code (630 atoms): 136 s on one H200.", "r²SCAN single point of the defect in the dipole's cell, with a search for lower electronic states, in our DFT code (630 atoms): 234 s on one H200.", "r²SCAN single point of the host alone in the dipole's cell, with a search for lower electronic states, in our DFT code (630 atoms): 235 s on one H200.", "RPBE single point of the defect in the dipole's cell, with a search for lower electronic states, in our DFT code (630 atoms): 154 s on one H200.", "RPBE single point of the host alone in the dipole's cell, with a search for lower electronic states, in our DFT code (630 atoms): 135 s on one H200.", "PBEsol relaxation of the host alone in the perfect supercell, with a search for lower electronic states, in our DFT code (243 atoms): 627 s on 16 vCPUs (AMD EPYC).", "PBEsol relaxation of the defect in the perfect supercell, with a search for lower electronic states, in our DFT code (243 atoms): 547 s on 16 vCPUs (AMD EPYC).", "PBEsol single point of the host alone in the perfect supercell, on a finer mesh, in our DFT code (243 atoms): 26 s on one H100.", "PBEsol single point of the defect in the perfect supercell, on a finer mesh, in our DFT code (243 atoms): 25 s on one H200.", "r²SCAN single point of the defect in the perfect supercell, with a search for lower electronic states, in our DFT code (243 atoms): 902 s on 16 vCPUs (AMD EPYC).", "r²SCAN single point of the host alone in the perfect supercell, with a search for lower electronic states, in our DFT code (243 atoms): 1,103 s on 16 vCPUs (AMD EPYC).", "RPBE single point of the defect in the perfect supercell, with a search for lower electronic states, in our DFT code (243 atoms): 569 s on 16 vCPUs (AMD EPYC).", "RPBE single point of the host alone in the perfect supercell, with a search for lower electronic states, in our DFT code (243 atoms): 514 s on 16 vCPUs (AMD EPYC)."]}